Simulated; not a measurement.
{"series": "Thermal ALD from Ir(MeCp)(cod) and O2 and then H2", "what_changes": "the film or its face", "about": "These values are gathered from the members' own records, and the series may have further members that aren't given here. A pair of members is compared in the methods that have both. The methods disagree on it if two put it in opposite orders, each by more than any stated margin, and it's otherwise too close to tell if one is within that margin. Signs are counted likewise. A percentage is null where the mean size is within the margin. Agreement between methods doesn't show that they're right.", "quantities": [{"quantity": "the lowest temperature at which the film grows, limited or not, in K", "methods_and_checks": ["Our own mean-field simulations of thermal ALD on one face of the film, every 25 °C from 50 to 650 °C, with rate constants from plane-wave DFT: rev-vdW-DF2's structures and vibrations, and each functional's single points. Doses are 10 Pa of the precursor for 2 s and 100 Pa of each co-reactant for 10 s. optB88-vdW is close kin to rev-vdW-DF2, and RPBE has no dispersion, which can give a molecule a false barrier to landing. The model has only the film's own surface and buries free carbon only where a quantity says so, so it can miss the decomposition that ends a real window. It assumes that by-products never return, so that an uphill cycle can run, that a dose of Si or B limits itself, and that just one layer of a compound film can react in a cycle, and mixes freely. It also assumes that H and a co-reactant's own species don't crowd the precursor's, though in DFT's layers they do. Many windows rest on that, so a note gives rev-vdW-DF2's value with shared crowding where it differs. Each cycle has its own list of steps, whose choice can change a carbon-bearing precursor's growth hundreds of times, and decide whether there is any. A full layer can jam, since a step's products need their whole size in it, which can give a false lack of growth. Growth can be very sensitive to those sizes: making one residue 7% smaller cut one cycle's a hundredfold, and giving fragments that differ only in H their own sizes, in place of one, moved some onsets by over 200 K, in several functionals alike. Growth counts as the film's where it's near its composition, the precursor doesn't go on depositing with its residues, and no one foreign solid stays favoured, with over one atom a nm² of its foreign elements on the face, through all the doses (in unlimited growth, the precursor's) of the last cycle, or of most of the last ones where they swing. One usually is after some dose, so a real film may be impure. Growth doesn't count as self-limited where a longer dose of the precursor, or of a co-reactant with Al or Zn, was found to raise the deposit steeply, to several layers. All four functionals put every checked deposition from a halide, a carbonyl or RuO4 too far uphill, by about half of its enthalpy's mean size, so a lack of growth, or etching, may be false even where they agree. This model missed our pass mark against published processes (70% of each outcome right, and temperatures within 50 K, better than guessing their median and 75% in order). So did an earlier version, whose cases guided its changes. It ran at its own doses, on flat faces, and is fitted to no case, but wasn't built blind to any. Growth counted, self-limited or not, at any temperature that the paper tried, unless one foreign solid stayed favoured. The figures are rev-vdW-DF2's. Its new cases are too few for a pass. Of 6 processes that grew the metal, it grew it in 3, but all of those are just old cases with one more dose. In 6 that grew an oxide or a nitride, it grew no metal, but nothing else either. For 7 precursors, its temperatures of decomposition were a mean 219 K from the published ones (42% of the absolute temperature; +162 K with its sign), or 120 K (23%; +40 K) if their carbon can become graphite, against 85 K for guessing their median. Many of the published ones are only upper bounds, and one is disputed. On the old cases, which are no test of the changes, it grew the metal in 19 of the 24 that did (RPBE in 4, and rev-vdW-DF2 in 2 if every adsorbate crowds every other), and wrongly in 3 of the 11 that didn't. It was off by 78 K (16%; +58 K) in 18 lowest reported temperatures of growth, against 47 K for guessing, and by 267 K (50%; +255 K) in 8 of decomposition, or 126 K (24%; +37 K) with graphite, against 86 K. Temperatures outside 50 to 650 °C count as those ends, and without graphite 9 of the 15 precursors didn't decompose below 650 °C. Most of the processes that grew the metal burn the ligands of Ru, Rh or Ir, and none confirms the model's growth from a chloride, or of a silicide or an aluminide. The model also missed our pass mark on published processes for Co, Cu, Ni, Pt, W and four nitrides, with no silicide or aluminide among them. They were listed beforehand, but the model was then changed after runs on closely related cycles, and a few weren't calculated. In rev-vdW-DF2 it grew the metal in 13 of 15 that did (7 if every adsorbate crowds every other, and 4 in RPBE), though two of those were only a Cu precursor's own decomposition. The count stayed at 13 until more of nitrogen's steps were added, which made it 14, but that came after these results had been seen, so the gain is no test. It grew the metal in just 2 of 12 more that had been set aside as poorer tests. It grew a conducting nitride in 2 of 10 that did, and only from 450 °C. Of 28 that gave an oxide, another nitride or nothing, it wrongly grew the conductor in 11 (4 with that crowding), and nothing in 14. With O₂ or O₃ as the only co-reactant, all 12 processes of Co, Cu, Ni and W really gave oxides, but it gave the metal in 7. It was off by a mean 122 K (23% of the absolute temperature; +89 K with its sign) in 11 lowest reported temperatures of growth, most of all on the nitrides, against 79 K for guessing their median. In 11 temperatures of decomposition, many only bounds and none on Cu or Ni, it was off by 264 K (51%; +264 K), or 135 K (26%; +84 K) with graphite, against 66 K. Those figures count as 650 °C the 2 that didn't grow below that, and the 7 that didn't decompose (1 with graphite)."], "members": [{"member": "Ir(100)", "note": "None up to 923 K in RPBE. With shared crowding, 598 K. At 275 °C rev-vdW-DF2 favours solid C after Ir(MeCp)(cod), by 0.97 eV an atom; and IrO2 after O2, by 0.44 eV an atom. The model keeps such atoms on top, for another dose to remove, so a real film may be less pure, or that solid. The precursor's carbon has no sink in the model's main runs, so any that stays shuts the face, and limits the growth by assumption. A lack of deposition by the precursor alone, or a window's upper end, is therefore no sign that it's stable. In the other limit, if its carbon can also become graphite with no barrier, which may be too easy, the precursor alone first goes on depositing at 325 °C in rev-vdW-DF2. Only bare C atoms and chains become graphite, so any other fragments can jam the face, and delay that by over 100 K. IrO2 or IrO3 leaves as fast as its vapour pressure in the model allows at 325 to 650 °C in rev-vdW-DF2; 500 to 650 °C in r²SCAN+rVV10; 350 to 650 °C in optB88-vdW. That rate is an upper bound, and the pressure can be several powers of ten off, so any etching, onset or end of growth there is unsure. Up to 400 °C the film is etched as IrO3 in only some functionals (375 to 400 °C in rev-vdW-DF2; 400 °C in optB88-vdW; 50 to 400 °C in RPBE), so that may be their error. At 50 °C that gas's vapour pressure is about 1e-21 Pa in rev-vdW-DF2, 1e-30 Pa in r²SCAN+rVV10, 1e-22 Pa in optB88-vdW and 1e2 Pa in RPBE.", "rev-vdW-DF2": 473.0, "r²SCAN+rVV10": 523.0, "optB88-vdW": 498.0}, {"member": "Ir(111)", "note": "None up to 923 K in RPBE. With shared crowding, none. At 325 °C rev-vdW-DF2 favours solid C after Ir(MeCp)(cod), by 0.84 eV an atom; and IrO2 after O2, by 0.40 eV an atom. The model keeps such atoms on top, for another dose to remove, so a real film may be less pure, or that solid. The precursor's carbon has no sink in the model's main runs, so any that stays shuts the face, and limits the growth by assumption. A lack of deposition by the precursor alone, or a window's upper end, is therefore no sign that it's stable. In the other limit, if its carbon can also become graphite with no barrier, which may be too easy, the precursor alone first goes on depositing at 400 °C in rev-vdW-DF2. Only bare C atoms and chains become graphite, so any other fragments can jam the face, and delay that by over 100 K. IrO2 or IrO3 leaves as fast as its vapour pressure in the model allows at 325 to 650 °C in rev-vdW-DF2; 500 to 650 °C in r²SCAN+rVV10; 325 to 650 °C in optB88-vdW. That rate is an upper bound, and the pressure can be several powers of ten off, so any etching, onset or end of growth there is unsure. Up to 400 °C the film is etched as IrO3 in only some functionals (375 to 400 °C in rev-vdW-DF2; 400 °C in optB88-vdW; 50 to 400 °C in RPBE), so that may be their error. At 50 °C that gas's vapour pressure is about 1e-21 Pa in rev-vdW-DF2, 1e-30 Pa in r²SCAN+rVV10, 1e-22 Pa in optB88-vdW and 1e2 Pa in RPBE.", "rev-vdW-DF2": 548.0, "r²SCAN+rVV10": 548.0, "optB88-vdW": 548.0}, {"member": "Ir(211)", "note": "None up to 923 K in RPBE. With shared crowding, none. At 250 °C rev-vdW-DF2 favours solid C after Ir(MeCp)(cod), by 0.86 eV an atom; and IrO2 after O2, by 0.47 eV an atom. The model keeps such atoms on top, for another dose to remove, so a real film may be less pure, or that solid. In the model all sites are alike, and each fragment and top has the best place that was found, so on this face every site can act as the step's edge, and the terraces have no paths of their own. As the precursor lands, a ligand already lets go of much of its hold on the metal, so its binding includes that, and its first barriers aren't those of the whole molecule. Whether a search finds such a form is partly chance, and can make similar precursors' binding differ by over 2 eV. The precursor's carbon has no sink in the model's main runs, so any that stays shuts the face, and limits the growth by assumption. A lack of deposition by the precursor alone, or a window's upper end, is therefore no sign that it's stable. In the other limit, if its carbon can also become graphite with no barrier, which may be too easy, the precursor alone first goes on depositing at 375 °C in rev-vdW-DF2. Only bare C atoms and chains become graphite, so any other fragments can jam the face, and delay that by over 100 K. IrO2 or IrO3 leaves as fast as its vapour pressure in the model allows at 325 to 650 °C in rev-vdW-DF2; 500 to 650 °C in r²SCAN+rVV10; 325 to 650 °C in optB88-vdW. That rate is an upper bound, and the pressure can be several powers of ten off, so any etching, onset or end of growth there is unsure. Up to 400 °C the film is etched as IrO3 in only some functionals (375 to 400 °C in rev-vdW-DF2; 400 °C in optB88-vdW; 100 to 400 °C in RPBE), so that may be their error. At 100 °C that gas's vapour pressure is about 1e-16 Pa in rev-vdW-DF2, 1e-25 Pa in r²SCAN+rVV10, 1e-17 Pa in optB88-vdW and 1e3 Pa in RPBE.", "rev-vdW-DF2": 423.0, "r²SCAN+rVV10": 473.0, "optB88-vdW": 423.0}], "agreement": {"margin": 25.0, "all methods": {"on_each_member's_sign": {"agree": 3, "disagree": 0}, "on_each_pair's_order": {"agree": 2, "disagree": 0, "too_close_to_tell": 1}}, "r²SCAN+rVV10 against rev-vdW-DF2": {"on_each_member's_sign": {"agree": 3, "disagree": 0}, "on_each_pair's_order": {"agree": 2, "disagree": 0, "too_close_to_tell": 1}, "mean_difference": 33.3, "mean_absolute_difference_as_percent_of_the_mean_size": 6.9, "mean_absolute_difference_in_changes_between_members_as_percent_of_their_mean_size": 40.0}, "optB88-vdW against rev-vdW-DF2": {"on_each_member's_sign": {"agree": 3, "disagree": 0}, "on_each_pair's_order": {"agree": 3, "disagree": 0}, "mean_difference": 8.33, "mean_absolute_difference_as_percent_of_the_mean_size": 1.7, "mean_absolute_difference_in_changes_between_members_as_percent_of_their_mean_size": 20.0}}}, {"quantity": "the lowest temperature at which one dose of the precursor by itself leaves a C atom a nm² in broken ligands, in K", "methods_and_checks": ["Our own mean-field simulations of thermal ALD on one face of the film, every 25 °C from 50 to 650 °C, with rate constants from plane-wave DFT: rev-vdW-DF2's structures and vibrations, and each functional's single points. Doses are 10 Pa of the precursor for 2 s and 100 Pa of each co-reactant for 10 s. optB88-vdW is close kin to rev-vdW-DF2, and RPBE has no dispersion, which can give a molecule a false barrier to landing. The model has only the film's own surface and buries free carbon only where a quantity says so, so it can miss the decomposition that ends a real window. It assumes that by-products never return, so that an uphill cycle can run, that a dose of Si or B limits itself, and that just one layer of a compound film can react in a cycle, and mixes freely. It also assumes that H and a co-reactant's own species don't crowd the precursor's, though in DFT's layers they do. Many windows rest on that, so a note gives rev-vdW-DF2's value with shared crowding where it differs. Each cycle has its own list of steps, whose choice can change a carbon-bearing precursor's growth hundreds of times, and decide whether there is any. A full layer can jam, since a step's products need their whole size in it, which can give a false lack of growth. Growth can be very sensitive to those sizes: making one residue 7% smaller cut one cycle's a hundredfold, and giving fragments that differ only in H their own sizes, in place of one, moved some onsets by over 200 K, in several functionals alike. Growth counts as the film's where it's near its composition, the precursor doesn't go on depositing with its residues, and no one foreign solid stays favoured, with over one atom a nm² of its foreign elements on the face, through all the doses (in unlimited growth, the precursor's) of the last cycle, or of most of the last ones where they swing. One usually is after some dose, so a real film may be impure. Growth doesn't count as self-limited where a longer dose of the precursor, or of a co-reactant with Al or Zn, was found to raise the deposit steeply, to several layers. All four functionals put every checked deposition from a halide, a carbonyl or RuO4 too far uphill, by about half of its enthalpy's mean size, so a lack of growth, or etching, may be false even where they agree. This model missed our pass mark against published processes (70% of each outcome right, and temperatures within 50 K, better than guessing their median and 75% in order). So did an earlier version, whose cases guided its changes. It ran at its own doses, on flat faces, and is fitted to no case, but wasn't built blind to any. Growth counted, self-limited or not, at any temperature that the paper tried, unless one foreign solid stayed favoured. The figures are rev-vdW-DF2's. Its new cases are too few for a pass. Of 6 processes that grew the metal, it grew it in 3, but all of those are just old cases with one more dose. In 6 that grew an oxide or a nitride, it grew no metal, but nothing else either. For 7 precursors, its temperatures of decomposition were a mean 219 K from the published ones (42% of the absolute temperature; +162 K with its sign), or 120 K (23%; +40 K) if their carbon can become graphite, against 85 K for guessing their median. Many of the published ones are only upper bounds, and one is disputed. On the old cases, which are no test of the changes, it grew the metal in 19 of the 24 that did (RPBE in 4, and rev-vdW-DF2 in 2 if every adsorbate crowds every other), and wrongly in 3 of the 11 that didn't. It was off by 78 K (16%; +58 K) in 18 lowest reported temperatures of growth, against 47 K for guessing, and by 267 K (50%; +255 K) in 8 of decomposition, or 126 K (24%; +37 K) with graphite, against 86 K. Temperatures outside 50 to 650 °C count as those ends, and without graphite 9 of the 15 precursors didn't decompose below 650 °C. Most of the processes that grew the metal burn the ligands of Ru, Rh or Ir, and none confirms the model's growth from a chloride, or of a silicide or an aluminide. The model also missed our pass mark on published processes for Co, Cu, Ni, Pt, W and four nitrides, with no silicide or aluminide among them. They were listed beforehand, but the model was then changed after runs on closely related cycles, and a few weren't calculated. In rev-vdW-DF2 it grew the metal in 13 of 15 that did (7 if every adsorbate crowds every other, and 4 in RPBE), though two of those were only a Cu precursor's own decomposition. The count stayed at 13 until more of nitrogen's steps were added, which made it 14, but that came after these results had been seen, so the gain is no test. It grew the metal in just 2 of 12 more that had been set aside as poorer tests. It grew a conducting nitride in 2 of 10 that did, and only from 450 °C. Of 28 that gave an oxide, another nitride or nothing, it wrongly grew the conductor in 11 (4 with that crowding), and nothing in 14. With O₂ or O₃ as the only co-reactant, all 12 processes of Co, Cu, Ni and W really gave oxides, but it gave the metal in 7. It was off by a mean 122 K (23% of the absolute temperature; +89 K with its sign) in 11 lowest reported temperatures of growth, most of all on the nitrides, against 79 K for guessing their median. In 11 temperatures of decomposition, many only bounds and none on Cu or Ni, it was off by 264 K (51%; +264 K), or 135 K (26%; +84 K) with graphite, against 66 K. Those figures count as 650 °C the 2 that didn't grow below that, and the 7 that didn't decompose (1 with graphite)."], "members": [{"member": "Ir(100)", "note": "None up to 923 K in RPBE. Perhaps lower in rev-vdW-DF2, r²SCAN+rVV10 and optB88-vdW. The precursor's carbon has no sink in the model's main runs, so any that stays shuts the face, and limits the growth by assumption. A lack of deposition by the precursor alone, or a window's upper end, is therefore no sign that it's stable. In the other limit, if its carbon can also become graphite with no barrier, which may be too easy, the precursor alone first goes on depositing at 325 °C in rev-vdW-DF2. Only bare C atoms and chains become graphite, so any other fragments can jam the face, and delay that by over 100 K.", "rev-vdW-DF2": 323.0, "r²SCAN+rVV10": 323.0, "optB88-vdW": 323.0}, {"member": "Ir(111)", "note": "None up to 923 K in RPBE. Perhaps lower in rev-vdW-DF2, r²SCAN+rVV10 and optB88-vdW. The precursor's carbon has no sink in the model's main runs, so any that stays shuts the face, and limits the growth by assumption. A lack of deposition by the precursor alone, or a window's upper end, is therefore no sign that it's stable. In the other limit, if its carbon can also become graphite with no barrier, which may be too easy, the precursor alone first goes on depositing at 400 °C in rev-vdW-DF2. Only bare C atoms and chains become graphite, so any other fragments can jam the face, and delay that by over 100 K.", "rev-vdW-DF2": 323.0, "r²SCAN+rVV10": 323.0, "optB88-vdW": 323.0}, {"member": "Ir(211)", "note": "Perhaps lower in rev-vdW-DF2, r²SCAN+rVV10, optB88-vdW and RPBE. In the model all sites are alike, and each fragment and top has the best place that was found, so on this face every site can act as the step's edge, and the terraces have no paths of their own. As the precursor lands, a ligand already lets go of much of its hold on the metal, so its binding includes that, and its first barriers aren't those of the whole molecule. Whether a search finds such a form is partly chance, and can make similar precursors' binding differ by over 2 eV. The precursor's carbon has no sink in the model's main runs, so any that stays shuts the face, and limits the growth by assumption. A lack of deposition by the precursor alone, or a window's upper end, is therefore no sign that it's stable. In the other limit, if its carbon can also become graphite with no barrier, which may be too easy, the precursor alone first goes on depositing at 375 °C in rev-vdW-DF2. Only bare C atoms and chains become graphite, so any other fragments can jam the face, and delay that by over 100 K.", "rev-vdW-DF2": 323.0, "r²SCAN+rVV10": 323.0, "optB88-vdW": 323.0, "RPBE": 323.0}], "agreement": {"margin": 25.0, "all methods but RPBE": {"on_each_member's_sign": {"agree": 3, "disagree": 0}, "on_each_pair's_order": {"agree": 0, "disagree": 0, "too_close_to_tell": 3}}, "all methods": {"on_each_member's_sign": {"agree": 3, "disagree": 0}, "on_each_pair's_order": {"agree": 0, "disagree": 0, "too_close_to_tell": 3}}, "r²SCAN+rVV10 against rev-vdW-DF2": {"on_each_member's_sign": {"agree": 3, "disagree": 0}, "on_each_pair's_order": {"agree": 0, "disagree": 0, "too_close_to_tell": 3}, "mean_difference": 0.0, "mean_absolute_difference_as_percent_of_the_mean_size": 0.0, "mean_absolute_difference_in_changes_between_members_as_percent_of_their_mean_size": null}, "optB88-vdW against rev-vdW-DF2": {"on_each_member's_sign": {"agree": 3, "disagree": 0}, "on_each_pair's_order": {"agree": 0, "disagree": 0, "too_close_to_tell": 3}, "mean_difference": 0.0, "mean_absolute_difference_as_percent_of_the_mean_size": 0.0, "mean_absolute_difference_in_changes_between_members_as_percent_of_their_mean_size": null}}}, {"quantity": "the lowest temperature at which the precursor by itself goes on depositing if its carbon can also become graphite with no barrier, in K", "methods_and_checks": ["Our own mean-field simulations of thermal ALD on one face of the film, every 25 °C from 50 to 650 °C, with rate constants from plane-wave DFT: rev-vdW-DF2's structures and vibrations, and each functional's single points. Doses are 10 Pa of the precursor for 2 s and 100 Pa of each co-reactant for 10 s. optB88-vdW is close kin to rev-vdW-DF2, and RPBE has no dispersion, which can give a molecule a false barrier to landing. The model has only the film's own surface and buries free carbon only where a quantity says so, so it can miss the decomposition that ends a real window. It assumes that by-products never return, so that an uphill cycle can run, that a dose of Si or B limits itself, and that just one layer of a compound film can react in a cycle, and mixes freely. It also assumes that H and a co-reactant's own species don't crowd the precursor's, though in DFT's layers they do. Many windows rest on that, so a note gives rev-vdW-DF2's value with shared crowding where it differs. Each cycle has its own list of steps, whose choice can change a carbon-bearing precursor's growth hundreds of times, and decide whether there is any. A full layer can jam, since a step's products need their whole size in it, which can give a false lack of growth. Growth can be very sensitive to those sizes: making one residue 7% smaller cut one cycle's a hundredfold, and giving fragments that differ only in H their own sizes, in place of one, moved some onsets by over 200 K, in several functionals alike. Growth counts as the film's where it's near its composition, the precursor doesn't go on depositing with its residues, and no one foreign solid stays favoured, with over one atom a nm² of its foreign elements on the face, through all the doses (in unlimited growth, the precursor's) of the last cycle, or of most of the last ones where they swing. One usually is after some dose, so a real film may be impure. Growth doesn't count as self-limited where a longer dose of the precursor, or of a co-reactant with Al or Zn, was found to raise the deposit steeply, to several layers. All four functionals put every checked deposition from a halide, a carbonyl or RuO4 too far uphill, by about half of its enthalpy's mean size, so a lack of growth, or etching, may be false even where they agree. This model missed our pass mark against published processes (70% of each outcome right, and temperatures within 50 K, better than guessing their median and 75% in order). So did an earlier version, whose cases guided its changes. It ran at its own doses, on flat faces, and is fitted to no case, but wasn't built blind to any. Growth counted, self-limited or not, at any temperature that the paper tried, unless one foreign solid stayed favoured. The figures are rev-vdW-DF2's. Its new cases are too few for a pass. Of 6 processes that grew the metal, it grew it in 3, but all of those are just old cases with one more dose. In 6 that grew an oxide or a nitride, it grew no metal, but nothing else either. For 7 precursors, its temperatures of decomposition were a mean 219 K from the published ones (42% of the absolute temperature; +162 K with its sign), or 120 K (23%; +40 K) if their carbon can become graphite, against 85 K for guessing their median. Many of the published ones are only upper bounds, and one is disputed. On the old cases, which are no test of the changes, it grew the metal in 19 of the 24 that did (RPBE in 4, and rev-vdW-DF2 in 2 if every adsorbate crowds every other), and wrongly in 3 of the 11 that didn't. It was off by 78 K (16%; +58 K) in 18 lowest reported temperatures of growth, against 47 K for guessing, and by 267 K (50%; +255 K) in 8 of decomposition, or 126 K (24%; +37 K) with graphite, against 86 K. Temperatures outside 50 to 650 °C count as those ends, and without graphite 9 of the 15 precursors didn't decompose below 650 °C. Most of the processes that grew the metal burn the ligands of Ru, Rh or Ir, and none confirms the model's growth from a chloride, or of a silicide or an aluminide. The model also missed our pass mark on published processes for Co, Cu, Ni, Pt, W and four nitrides, with no silicide or aluminide among them. They were listed beforehand, but the model was then changed after runs on closely related cycles, and a few weren't calculated. In rev-vdW-DF2 it grew the metal in 13 of 15 that did (7 if every adsorbate crowds every other, and 4 in RPBE), though two of those were only a Cu precursor's own decomposition. The count stayed at 13 until more of nitrogen's steps were added, which made it 14, but that came after these results had been seen, so the gain is no test. It grew the metal in just 2 of 12 more that had been set aside as poorer tests. It grew a conducting nitride in 2 of 10 that did, and only from 450 °C. Of 28 that gave an oxide, another nitride or nothing, it wrongly grew the conductor in 11 (4 with that crowding), and nothing in 14. With O₂ or O₃ as the only co-reactant, all 12 processes of Co, Cu, Ni and W really gave oxides, but it gave the metal in 7. It was off by a mean 122 K (23% of the absolute temperature; +89 K with its sign) in 11 lowest reported temperatures of growth, most of all on the nitrides, against 79 K for guessing their median. In 11 temperatures of decomposition, many only bounds and none on Cu or Ni, it was off by 264 K (51%; +264 K), or 135 K (26%; +84 K) with graphite, against 66 K. Those figures count as 650 °C the 2 that didn't grow below that, and the 7 that didn't decompose (1 with graphite)."], "members": [{"member": "Ir(100)", "note": "No temperature can be given in RPBE. The precursor's carbon has no sink in the model's main runs, so any that stays shuts the face, and limits the growth by assumption. A lack of deposition by the precursor alone, or a window's upper end, is therefore no sign that it's stable. In the other limit, if its carbon can also become graphite with no barrier, which may be too easy, the precursor alone first goes on depositing at 325 °C in rev-vdW-DF2. Only bare C atoms and chains become graphite, so any other fragments can jam the face, and delay that by over 100 K.", "rev-vdW-DF2": 598.0, "r²SCAN+rVV10": 623.0, "optB88-vdW": 598.0}, {"member": "Ir(111)", "note": "No temperature can be given in RPBE. With shared crowding, 648 K. The precursor's carbon has no sink in the model's main runs, so any that stays shuts the face, and limits the growth by assumption. A lack of deposition by the precursor alone, or a window's upper end, is therefore no sign that it's stable. In the other limit, if its carbon can also become graphite with no barrier, which may be too easy, the precursor alone first goes on depositing at 400 °C in rev-vdW-DF2. Only bare C atoms and chains become graphite, so any other fragments can jam the face, and delay that by over 100 K.", "rev-vdW-DF2": 673.0, "r²SCAN+rVV10": 673.0, "optB88-vdW": 773.0}, {"member": "Ir(211)", "note": "In the model all sites are alike, and each fragment and top has the best place that was found, so on this face every site can act as the step's edge, and the terraces have no paths of their own. As the precursor lands, a ligand already lets go of much of its hold on the metal, so its binding includes that, and its first barriers aren't those of the whole molecule. Whether a search finds such a form is partly chance, and can make similar precursors' binding differ by over 2 eV. The precursor's carbon has no sink in the model's main runs, so any that stays shuts the face, and limits the growth by assumption. A lack of deposition by the precursor alone, or a window's upper end, is therefore no sign that it's stable. In the other limit, if its carbon can also become graphite with no barrier, which may be too easy, the precursor alone first goes on depositing at 375 °C in rev-vdW-DF2. Only bare C atoms and chains become graphite, so any other fragments can jam the face, and delay that by over 100 K.", "rev-vdW-DF2": 648.0, "r²SCAN+rVV10": 673.0, "optB88-vdW": 648.0, "RPBE": 548.0}], "agreement": {"margin": 25.0, "all methods but RPBE": {"on_each_member's_sign": {"agree": 3, "disagree": 0}, "on_each_pair's_order": {"agree": 2, "disagree": 0, "too_close_to_tell": 1}}, "all methods": {"on_each_member's_sign": {"agree": 3, "disagree": 0}, "on_each_pair's_order": {"agree": 2, "disagree": 0, "too_close_to_tell": 1}}, "r²SCAN+rVV10 against rev-vdW-DF2": {"on_each_member's_sign": {"agree": 3, "disagree": 0}, "on_each_pair's_order": {"agree": 2, "disagree": 0, "too_close_to_tell": 1}, "mean_difference": 16.7, "mean_absolute_difference_as_percent_of_the_mean_size": 2.6, "mean_absolute_difference_in_changes_between_members_as_percent_of_their_mean_size": 33.3}, "optB88-vdW against rev-vdW-DF2": {"on_each_member's_sign": {"agree": 3, "disagree": 0}, "on_each_pair's_order": {"agree": 2, "disagree": 0, "too_close_to_tell": 1}, "mean_difference": 33.3, "mean_absolute_difference_as_percent_of_the_mean_size": 5.2, "mean_absolute_difference_in_changes_between_members_as_percent_of_their_mean_size": 133.3}}}, {"quantity": "the width of the film's window of self-limited growth up to 400 °C, in K (25 for each temperature in it)", "methods_and_checks": ["Our own mean-field simulations of thermal ALD on one face of the film, every 25 °C from 50 to 650 °C, with rate constants from plane-wave DFT: rev-vdW-DF2's structures and vibrations, and each functional's single points. Doses are 10 Pa of the precursor for 2 s and 100 Pa of each co-reactant for 10 s. optB88-vdW is close kin to rev-vdW-DF2, and RPBE has no dispersion, which can give a molecule a false barrier to landing. The model has only the film's own surface and buries free carbon only where a quantity says so, so it can miss the decomposition that ends a real window. It assumes that by-products never return, so that an uphill cycle can run, that a dose of Si or B limits itself, and that just one layer of a compound film can react in a cycle, and mixes freely. It also assumes that H and a co-reactant's own species don't crowd the precursor's, though in DFT's layers they do. Many windows rest on that, so a note gives rev-vdW-DF2's value with shared crowding where it differs. Each cycle has its own list of steps, whose choice can change a carbon-bearing precursor's growth hundreds of times, and decide whether there is any. A full layer can jam, since a step's products need their whole size in it, which can give a false lack of growth. Growth can be very sensitive to those sizes: making one residue 7% smaller cut one cycle's a hundredfold, and giving fragments that differ only in H their own sizes, in place of one, moved some onsets by over 200 K, in several functionals alike. Growth counts as the film's where it's near its composition, the precursor doesn't go on depositing with its residues, and no one foreign solid stays favoured, with over one atom a nm² of its foreign elements on the face, through all the doses (in unlimited growth, the precursor's) of the last cycle, or of most of the last ones where they swing. One usually is after some dose, so a real film may be impure. Growth doesn't count as self-limited where a longer dose of the precursor, or of a co-reactant with Al or Zn, was found to raise the deposit steeply, to several layers. All four functionals put every checked deposition from a halide, a carbonyl or RuO4 too far uphill, by about half of its enthalpy's mean size, so a lack of growth, or etching, may be false even where they agree. This model missed our pass mark against published processes (70% of each outcome right, and temperatures within 50 K, better than guessing their median and 75% in order). So did an earlier version, whose cases guided its changes. It ran at its own doses, on flat faces, and is fitted to no case, but wasn't built blind to any. Growth counted, self-limited or not, at any temperature that the paper tried, unless one foreign solid stayed favoured. The figures are rev-vdW-DF2's. Its new cases are too few for a pass. Of 6 processes that grew the metal, it grew it in 3, but all of those are just old cases with one more dose. In 6 that grew an oxide or a nitride, it grew no metal, but nothing else either. For 7 precursors, its temperatures of decomposition were a mean 219 K from the published ones (42% of the absolute temperature; +162 K with its sign), or 120 K (23%; +40 K) if their carbon can become graphite, against 85 K for guessing their median. Many of the published ones are only upper bounds, and one is disputed. On the old cases, which are no test of the changes, it grew the metal in 19 of the 24 that did (RPBE in 4, and rev-vdW-DF2 in 2 if every adsorbate crowds every other), and wrongly in 3 of the 11 that didn't. It was off by 78 K (16%; +58 K) in 18 lowest reported temperatures of growth, against 47 K for guessing, and by 267 K (50%; +255 K) in 8 of decomposition, or 126 K (24%; +37 K) with graphite, against 86 K. Temperatures outside 50 to 650 °C count as those ends, and without graphite 9 of the 15 precursors didn't decompose below 650 °C. Most of the processes that grew the metal burn the ligands of Ru, Rh or Ir, and none confirms the model's growth from a chloride, or of a silicide or an aluminide. The model also missed our pass mark on published processes for Co, Cu, Ni, Pt, W and four nitrides, with no silicide or aluminide among them. They were listed beforehand, but the model was then changed after runs on closely related cycles, and a few weren't calculated. In rev-vdW-DF2 it grew the metal in 13 of 15 that did (7 if every adsorbate crowds every other, and 4 in RPBE), though two of those were only a Cu precursor's own decomposition. The count stayed at 13 until more of nitrogen's steps were added, which made it 14, but that came after these results had been seen, so the gain is no test. It grew the metal in just 2 of 12 more that had been set aside as poorer tests. It grew a conducting nitride in 2 of 10 that did, and only from 450 °C. Of 28 that gave an oxide, another nitride or nothing, it wrongly grew the conductor in 11 (4 with that crowding), and nothing in 14. With O₂ or O₃ as the only co-reactant, all 12 processes of Co, Cu, Ni and W really gave oxides, but it gave the metal in 7. It was off by a mean 122 K (23% of the absolute temperature; +89 K with its sign) in 11 lowest reported temperatures of growth, most of all on the nitrides, against 79 K for guessing their median. In 11 temperatures of decomposition, many only bounds and none on Cu or Ni, it was off by 264 K (51%; +264 K), or 135 K (26%; +84 K) with graphite, against 66 K. Those figures count as 650 °C the 2 that didn't grow below that, and the 7 that didn't decompose (1 with graphite)."], "members": [{"member": "Ir(100)", "note": "With shared crowding, 50 K. The precursor's own deposition leaves 125 K of rev-vdW-DF2's window if its carbon can also become graphite with no barrier. At 275 °C rev-vdW-DF2 favours solid C after Ir(MeCp)(cod), by 0.97 eV an atom; and IrO2 after O2, by 0.44 eV an atom. The model keeps such atoms on top, for another dose to remove, so a real film may be less pure, or that solid. The precursor's carbon has no sink in the model's main runs, so any that stays shuts the face, and limits the growth by assumption. A lack of deposition by the precursor alone, or a window's upper end, is therefore no sign that it's stable. In the other limit, if its carbon can also become graphite with no barrier, which may be too easy, the precursor alone first goes on depositing at 325 °C in rev-vdW-DF2. Only bare C atoms and chains become graphite, so any other fragments can jam the face, and delay that by over 100 K. IrO2 or IrO3 leaves as fast as its vapour pressure in the model allows at 325 to 650 °C in rev-vdW-DF2; 500 to 650 °C in r²SCAN+rVV10; 350 to 650 °C in optB88-vdW. That rate is an upper bound, and the pressure can be several powers of ten off, so any etching, onset or end of growth there is unsure. Up to 400 °C the film is etched as IrO3 in only some functionals (375 to 400 °C in rev-vdW-DF2; 400 °C in optB88-vdW; 50 to 400 °C in RPBE), so that may be their error. At 50 °C that gas's vapour pressure is about 1e-21 Pa in rev-vdW-DF2, 1e-30 Pa in r²SCAN+rVV10, 1e-22 Pa in optB88-vdW and 1e2 Pa in RPBE.", "rev-vdW-DF2": 175.0, "r²SCAN+rVV10": 175.0, "optB88-vdW": 175.0, "RPBE": 0.0}, {"member": "Ir(111)", "note": "With shared crowding, 0 K. At 325 °C rev-vdW-DF2 favours solid C after Ir(MeCp)(cod), by 0.84 eV an atom; and IrO2 after O2, by 0.40 eV an atom. The model keeps such atoms on top, for another dose to remove, so a real film may be less pure, or that solid. The precursor's carbon has no sink in the model's main runs, so any that stays shuts the face, and limits the growth by assumption. A lack of deposition by the precursor alone, or a window's upper end, is therefore no sign that it's stable. In the other limit, if its carbon can also become graphite with no barrier, which may be too easy, the precursor alone first goes on depositing at 400 °C in rev-vdW-DF2. Only bare C atoms and chains become graphite, so any other fragments can jam the face, and delay that by over 100 K. IrO2 or IrO3 leaves as fast as its vapour pressure in the model allows at 325 to 650 °C in rev-vdW-DF2; 500 to 650 °C in r²SCAN+rVV10; 325 to 650 °C in optB88-vdW. That rate is an upper bound, and the pressure can be several powers of ten off, so any etching, onset or end of growth there is unsure. Up to 400 °C the film is etched as IrO3 in only some functionals (375 to 400 °C in rev-vdW-DF2; 400 °C in optB88-vdW; 50 to 400 °C in RPBE), so that may be their error. At 50 °C that gas's vapour pressure is about 1e-21 Pa in rev-vdW-DF2, 1e-30 Pa in r²SCAN+rVV10, 1e-22 Pa in optB88-vdW and 1e2 Pa in RPBE.", "rev-vdW-DF2": 100.0, "r²SCAN+rVV10": 150.0, "optB88-vdW": 125.0, "RPBE": 0.0}, {"member": "Ir(211)", "note": "With shared crowding, 0 K. At 250 °C rev-vdW-DF2 favours solid C after Ir(MeCp)(cod), by 0.86 eV an atom; and IrO2 after O2, by 0.47 eV an atom. The model keeps such atoms on top, for another dose to remove, so a real film may be less pure, or that solid. In the model all sites are alike, and each fragment and top has the best place that was found, so on this face every site can act as the step's edge, and the terraces have no paths of their own. As the precursor lands, a ligand already lets go of much of its hold on the metal, so its binding includes that, and its first barriers aren't those of the whole molecule. Whether a search finds such a form is partly chance, and can make similar precursors' binding differ by over 2 eV. The precursor's carbon has no sink in the model's main runs, so any that stays shuts the face, and limits the growth by assumption. A lack of deposition by the precursor alone, or a window's upper end, is therefore no sign that it's stable. In the other limit, if its carbon can also become graphite with no barrier, which may be too easy, the precursor alone first goes on depositing at 375 °C in rev-vdW-DF2. Only bare C atoms and chains become graphite, so any other fragments can jam the face, and delay that by over 100 K. IrO2 or IrO3 leaves as fast as its vapour pressure in the model allows at 325 to 650 °C in rev-vdW-DF2; 500 to 650 °C in r²SCAN+rVV10; 325 to 650 °C in optB88-vdW. That rate is an upper bound, and the pressure can be several powers of ten off, so any etching, onset or end of growth there is unsure. Up to 400 °C the film is etched as IrO3 in only some functionals (375 to 400 °C in rev-vdW-DF2; 400 °C in optB88-vdW; 100 to 400 °C in RPBE), so that may be their error. At 100 °C that gas's vapour pressure is about 1e-16 Pa in rev-vdW-DF2, 1e-25 Pa in r²SCAN+rVV10, 1e-17 Pa in optB88-vdW and 1e3 Pa in RPBE.", "rev-vdW-DF2": 225.0, "r²SCAN+rVV10": 225.0, "optB88-vdW": 250.0, "RPBE": 0.0}], "agreement": {"margin": 25.0, "all methods but RPBE": {"on_each_member's_sign": {"agree": 3, "disagree": 0}, "on_each_pair's_order": {"agree": 2, "disagree": 0, "too_close_to_tell": 1}}, "all methods": {"on_each_member's_sign": {"agree": 0, "disagree": 0, "too_close_to_tell": 3}, "on_each_pair's_order": {"agree": 0, "disagree": 0, "too_close_to_tell": 3}}, "r²SCAN+rVV10 against rev-vdW-DF2": {"on_each_member's_sign": {"agree": 3, "disagree": 0}, "on_each_pair's_order": {"agree": 2, "disagree": 0, "too_close_to_tell": 1}, "mean_difference": 16.7, "mean_absolute_difference_as_percent_of_the_mean_size": 10.0, "mean_absolute_difference_in_changes_between_members_as_percent_of_their_mean_size": 40.0}, "optB88-vdW against rev-vdW-DF2": {"on_each_member's_sign": {"agree": 3, "disagree": 0}, "on_each_pair's_order": {"agree": 3, "disagree": 0}, "mean_difference": 16.7, "mean_absolute_difference_as_percent_of_the_mean_size": 10.0, "mean_absolute_difference_in_changes_between_members_as_percent_of_their_mean_size": 20.0}, "RPBE against rev-vdW-DF2": {"on_each_member's_sign": {"agree": 0, "disagree": 0, "too_close_to_tell": 3}, "on_each_pair's_order": {"agree": 0, "disagree": 0, "too_close_to_tell": 3}, "mean_difference": -167.0, "mean_absolute_difference_as_percent_of_the_mean_size": 100.0, "mean_absolute_difference_in_changes_between_members_as_percent_of_their_mean_size": 100.0}}}]}